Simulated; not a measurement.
{"formula": "KSrReH9", "space_group": "Pnma", "property": "Bader charges", "method": {"name": "r²SCAN, with Bader's analysis of the density", "program": "our DFT code", "known_error": "In our tests on over 100 crystals, our DFT code's and VASP's mean charges of an element differed by 0.01 e in the median, and by about 0.3 e at most, in perchlorates, where our DFT code's match a calculation with all the electrons."}, "notes": ["Sites are numbered by element in the order of the structure's list, and are given only where an element's atoms differ by 0.05 e or more.", "A Bader charge is not an oxidation state: in a salt it's usually smaller, and in an alloy it also counts how the atoms share the space.", "Our own script averages the atoms' charges, and gives any maximum of the density on a bond between two like atoms of a non-metal or metalloid to those atoms.", "Electrons between the atoms, as in an electride, count as an atom's unless the density has a maximum there.", "The values leave out spin–orbit coupling."], "structure": {"cell": {"a": 9.462, "b": 5.206, "c": 10.513}, "sites": [["K", "4c", 0.036, 0.25, 0.16], ["Sr", "4c", 0.127, 0.25, 0.573], ["Re", "4c", 0.2656, 0.25, 0.8672], ["H", "4c", 0.0915, 0.25, 0.842], ["H", "4c", 0.3625, 0.25, 0.0181], ["H", "4c", 0.3567, 0.25, 0.7283], ["H", "8d", 0.101, 0.5117, 0.3709], ["H", "8d", 0.1875, 0.0328, 0.9679], ["H", "8d", 0.215, -0.0021, 0.7754]], "relaxed_in": "r²SCAN", "starting_structure": "a guess, made by putting other elements into another crystal's structure, and relaxing or resizing it with learned potentials"}, "values": {"mean_charges_e": {"K": 0.82, "Sr": 1.48, "Re": 1.12, "H": -0.38}, "charges_of_unlike_sites_e": {"H1": -0.28, "H2": -0.46, "H3": -0.33, "H4": -0.44, "H5": -0.4, "H6": -0.33}, "mean_basin_volumes_Å3": {"K": 20.5, "Sr": 18.8, "Re": 13.6, "H": 8.5}}, "ground_state": {"method": "r²SCAN", "program": "our DFT code", "energy_above_hull_meV_per_atom": 59, "magnetic_order": "none"}, "notes_on_the_results": {"notes": ["The remaining notes are on the crystal's structure and ground state.", "The ground state's Fermi level lies about 0.6 eV above a gap of about 4.5 eV, with 4 electrons between them for every 48 atoms."]}, "run_times": {"this_property": ["Our DFT code, r²SCAN single point with Bader charges (48 atoms, 168 k-points): 34 s on 16 vCPUs (Intel Xeon)."]}}